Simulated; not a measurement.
{"formula": "Sc3Au4Sn4", "space_group": "Immm", "property": "plasma frequency and Fermi velocity", "method": {"name": "r²SCAN", "program": "The DFT code and BoltzTraP2 26.3.1", "known_error": "In our tests on 28 metals, its plasma frequencies missed the measured ones by 13% in the median and were mostly too high, most of all in the magnets Fe and FeSn, at 1.7 and 2.6 times the measured."}, "notes": ["BoltzTraP2 interpolated the bands from 454 irreducible k-points. The sums over the Fermi surface are at 300 K, without spin–orbit coupling. The plasma frequency is Drude's, unscreened. All electrons are taken to have one mean free path λ, which isn't calculated. Correlations that make electrons heavier are left out."], "structure": {"cell": {"a": 4.358, "b": 7.109, "c": 15.419}, "sites": [["Sc", "2a", 0, 0, 0], ["Sc", "4j", 0.5, 0, 0.3734], ["Au", "8l", 0, 0.2902, 0.333], ["Sn", "4h", 0, 0.2, 0.5], ["Sn", "4i", 0, 0, 0.2155]], "relaxed_in": "r²SCAN", "starting_structure": "a guess, made by putting other elements into a known structure and scaling its cell"}, "values": {"plasma_frequency_eV": 2.85, "rms_fermi_velocity_1e5_m_per_s": 4.78, "resistivity_times_mean_free_path_1e-16_ohm_m2": 32.4, "lowest_plasma_frequency_eV": 2.13, "highest_plasma_frequency_eV": 3.78, "resistivity_times_mean_free_path_along_best_axis_1e-16_ohm_m2": 21.7, "resistivity_times_mean_free_path_along_worst_axis_1e-16_ohm_m2": 44.0}, "ground_state": {"method": "r²SCAN", "program": "dft", "energy_above_hull_meV_per_atom": 234, "magnetic_order": "none"}, "notes_on_the_results": {"notes": ["The plasma frequency is 3.78 eV along a, 2.36 along b and 2.13 along c, with a root mean square of 2.85. On their own k-mesh, these sums have 0.30 states per eV and atom at the Fermi level.", "The resistivity times λ is 21.7 × 10⁻¹⁶ Ω m² along a, 42.3 along b and 44.0 along c, with a harmonic mean of 32.4."]}, "run_times": {"this_property": ["r²SCAN single point with band energies, 5 runs (11 atoms, 192 k-points): from 10 s (bands at 77 k-points) to 27 s (bands at 320 k-points) on 16 vCPUs (AMD EPYC), summing to 97 s.", "BoltzTraP2, band interpolation and Boltzmann transport, 3 runs (11 atoms, 5 bands): from 3 s (454 irreducible k-points) to 4 s (171 irreducible k-points) on 4 vCPUs (AMD EPYC), summing to 11 s.", "Together these used 27 vCPU-minutes."]}}